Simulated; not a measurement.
{"formula": "CuMgPt2O6", "space_group": "Cmmm", "property": "effective masses", "method": {"name": "r²SCAN without spin–orbit coupling or phonons, as the bare bands' conductivity masses, averaged over each edge's carriers at 300 K", "program": "The DFT code and BoltzTraP2 26.3.1", "known_error": "We have no test on magnets, whose masses depend strongly on the functional."}, "notes": ["A carrier's mass is the harmonic mean over directions.", "The distance to the next band is the least at one k-point, among the states within 0.1 eV of the edge.", "Spin–orbit coupling on its heavy atoms can change the masses markedly.", "The moments are held in their order, which a real crystal may have lost at 300 K. Another order, even of nearly the same energy, can halve or double a heavy mass.", "The remaining notes are on the crystal's structure and ground state.", "r²SCAN can choose the wrong magnetic order, or give one to a crystal that really has none."], "caution": "Some of these results are doubtful; see the notes after them.", "values": {"electron_mass_mₑ": 2.5, "electron_masses_by_direction_mₑ": {"along b": 1.4, "along c": 2.4, "along a": 9.6}, "electron_density_of_states_mass_mₑ": 5.3, "effective_density_of_conduction_states_at_300_K_per_cm3": 3.1e+20, "distance_to_the_next_conduction_band_of_its_spin_eV": 0.08, "hole_mass_mₑ": 2.5, "hole_masses_by_direction_mₑ": {"along b": 1.6, "along a": 3.2, "along c": 3.9}, "hole_density_of_states_mass_mₑ": 2.5, "effective_density_of_valence_states_at_300_K_per_cm3": 9.7e+19, "distance_to_the_next_valence_band_of_its_spin_eV": 0.51}, "structure": {"cell": {"a": 6.974, "b": 9.858, "c": 3.15}, "sites": [["Cu", "2a", 0, 0, 0], ["Mg", "2b", 0.5, 0, 0], ["Pt", "4f", 0.25, 0.25, 0.5], ["O", "4j", 0, 0.3546, 0.5], ["O", "8p", 0.2032, 0.127, 0]], "relaxed_in": "r²SCAN", "starting_structure": "a guess, made by putting other elements into another crystal's structure, and relaxing or resizing it with learned potentials"}, "ground_state": {"method": "r²SCAN", "program": "dft", "energy_above_hull_meV_per_atom": 0, "magnetic_order": "antiferromagnetic"}, "notes_on_the_results": {"notes": ["The gap of these bands, 0.87 eV, is well under HSE06's, 2.30, but HSE06 can overstate the gaps of such compounds, so either may be the nearer.", "The magnetic cell is twice as large as the crystal's primitive cell. That folds the bands, so the next band can be the same one, brought from another wavevector.", "The remaining notes are on the crystal's structure and ground state.", "Without a U, the gap in r²SCAN of a compound with moments on an open d shell can be several times too narrow."]}, "run_times": {"this_property": ["r²SCAN single point with band energies, 6 runs (20 atoms, 180 k-points, spin-polarised): from 15 s (bands at 54 k-points) to 51 s (bands at 320 k-points) on 16 vCPUs (AMD EPYC), summing to 3.3 min.", "BoltzTraP2, band interpolation and Boltzmann transport (20 atoms, 8 bands, 602 irreducible k-points): 35 s on 4 vCPUs (AMD EPYC).", "Together these used 55 vCPU-minutes."]}}